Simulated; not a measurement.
{"formula": "BaCrS3", "space_group": "P6_3/mmc", "property": "plasma frequency and Fermi velocity", "method": {"name": "r²SCAN", "program": "The DFT code and BoltzTraP2 26.3.1", "known_error": "In our tests on 28 metals, its plasma frequencies missed the measured ones by 13% in the median and were mostly too high, most of all in the magnets Fe and FeSn, at 1.7 and 2.6 times the measured."}, "notes": ["BoltzTraP2 interpolated the bands from 591 irreducible k-points. The sums over the Fermi surface are at 300 K, without spin–orbit coupling, averaged over magnetic domains. The plasma frequency is Drude's, unscreened. All electrons are taken to have one mean free path λ, which isn't calculated. Correlations that make electrons heavier are left out.", "These are the figures of the magnetic order that is given, and can change much with that order.", "The remaining notes are on the crystal's structure and ground state.", "Without a U, r²SCAN can turn an insulating sulfide or selenide with moments into a metal, as r²SCAN did GaV₄S₈ in our tests, though most such metals had no gap in HSE06 either.", "r²SCAN can give a metal moments that are too large, or that the real one lacks, and can choose the wrong order."], "caution": "The crystal's structure or ground state is in some doubt; see the notes after the results.", "structure": {"cell": {"a": 6.716, "c": 5.662}, "sites": [["Ba", "2c", "1/3", "2/3", 0.25], ["Cr", "2a", 0, 0, 0], ["S", "6h", 0.8373, 0.6746, 0.25]], "relaxed_in": "r²SCAN", "starting_structure": "a guess, made by putting other elements into another crystal's structure, and relaxing or resizing it with learned potentials"}, "values": {"plasma_frequency_eV": 1.05, "rms_fermi_velocity_1e5_m_per_s": 1.0, "resistivity_times_mean_free_path_1e-16_ohm_m2": 61.5, "lowest_plasma_frequency_eV": 0.8, "highest_plasma_frequency_eV": 1.16, "resistivity_times_mean_free_path_along_best_axis_1e-16_ohm_m2": 52.0, "resistivity_times_mean_free_path_along_worst_axis_1e-16_ohm_m2": 96.7}, "ground_state": {"method": "r²SCAN", "program": "dft", "energy_above_hull_meV_per_atom": 93, "magnetic_order": "antiferromagnetic"}, "notes_on_the_results": {"notes": ["The plasma frequency is 1.16 eV in the ab plane and 0.80 along c, with a root mean square of 1.05. On their own k-mesh, these sums have 0.93 states per eV and atom at the Fermi level.", "The resistivity times λ is 52.0 × 10⁻¹⁶ Ω m² in the ab plane and 96.7 along c, with a harmonic mean of 61.5.", "The remaining notes are on the crystal's structure and ground state.", "In its magnetic order, a distortion strains the crystal by up to 1.6% and shifts atoms by up to 0.05 Å, which is averaged out in the structure that is given."]}, "run_times": {"this_property": ["r²SCAN single point with band energies, 8 runs (20 atoms, 384 k-points, spin-polarised): from 55 s (bands at 89 k-points) to 3.8 min (bands at 320 k-points) on 16 vCPUs (AMD EPYC), summing to 20 min.", "BoltzTraP2, band interpolation and Boltzmann transport, 4 runs (20 atoms, 18 bands): from 4 s (37 irreducible k-points) to 8 s (591 irreducible k-points) on 4 vCPUs (AMD EPYC), summing to 22 s.", "Together these used 5.4 vCPU-hours."]}}